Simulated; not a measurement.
{"title": "Re dissolved in θ-TaN", "series": ["Guests in θ-TaN, between the sites", "Guests in θ-TaN, on the Ta site", "Re in conducting nitrides, between the sites", "Re in conducting nitrides, on a metal's site"], "method": "Plane-wave PAW DFT in our DFT code, in a neutral periodic cell of the ideal crystal, of fixed size, at 0 K, with no zero-point energy or spin–orbit coupling. The learned potential PET-OMat-S 1.0 proposed starting structures, and gives none of the values. r²SCAN relaxed them with quicker settings: a 2×2×2 k-mesh, a smearing of 0.2 eV, coarser grids, larger cores for a host's late metals, and plane waves that fade out around 390 eV. r²SCAN's energies are single points at those structures, on a 6×6×6 mesh (interpolated from a coarser one) with that cutoff at 510 eV and a search for lower electronic and magnetic states, and are extrapolated from a smearing of 0.1 eV to none. PBEsol, RPBE and optB86b-vdW gave single points on the coarse mesh, with spin only where r²SCAN has moments and with those structures stretched to each one's own lattice, and take r²SCAN's correction for the mesh. Tantalum has 13 valence electrons.", "definitions": "A solution energy is that of putting one guest atom in the crystal, and is positive where that costs energy. The guest comes from hexagonal close-packed Re. A removed host atom goes to a reservoir at either of two limits. Each is where the host meets that pure element (body-centred cubic Ta; N₂ gas) or, if that comes first, where the other element's vacancies cost nothing. Each method has its own limits, which are named as in r²SCAN. These are outer bounds, which ignore antisites, the host's other compounds and any that the guest would form. A relaxation volume is by how much the defect would swell the crystal at a fixed shape (which the bulk modulus also assumes), from the cell's pressure. The strain energy is roughly what that swelling would take off the solution energy, and hasn't been taken off. A route's highest saddle includes the making of any vacancy, and so is its activation energy in equilibrium, along its easiest direction. Routes and sites that aren't listed aren't compared, and may be lower.", "known_errors": "These solution energies haven't been checked against measurements. Interstitials' barriers in compounds haven't been checked against measurements. In tests, a final mesh 1.6 times as dense moved 9 solution energies by 0.03 eV on average (0.9% of their size, and 0.06 eV at most). Cells of twice the size moved 15 solution energies by 0.05 eV on average (1.4% of their size, and 0.19 eV at most). VASP in our DFT code's place moved 9 solution energies by 0.01 eV on average (0.3% of their size, and 0.03 eV at most).", "host": {"name": "θ-TaN", "structure": "WC type", "space_group": "P-6m2 (187)", "r²SCAN lattice constants, Å": [2.936, 2.936, 2.885], "r²SCAN bulk modulus, GPa": 357, "supercell": "128 sites, at least 11.54 Å from their images", "formation energy, eV per atom": {"r²SCAN": -1.33, "PBEsol": -1.33, "RPBE": -0.94, "optB86b-vdW": -1.33}, "r²SCAN mean Bader charges, e": {"Ta": 1.66, "N": -1.66}, "r²SCAN chemical potentials, in eV from the pure elements'": {"Ta-rich": {"Ta": 0.0, "N": -2.65}, "N-rich": {"Ta": -2.65, "N": 0.0}}}, "sites": {"on the Ta site": {"solution energy, eV": {"against pure Ta": {"r²SCAN": 3.46, "PBEsol": 3.18, "RPBE": 3.23, "optB86b-vdW": 3.24}, "Ta-rich": {"r²SCAN": 3.46, "PBEsol": 3.18, "RPBE": 3.23, "optB86b-vdW": 3.24}, "N-rich": {"r²SCAN": 0.81, "PBEsol": 0.51, "RPBE": 1.34, "optB86b-vdW": 0.57}}, "agreement": "r²SCAN, PBEsol, RPBE and optB86b-vdW put its value against pure Ta from 3.18 to 3.46 eV, a spread of 8% of r²SCAN's value.", "in r²SCAN": {"guest's nearest atoms' distances, Å": {"N": [2.21, 2.21, 2.21, 2.21, 2.21, 2.21]}, "guest's Bader charge, e": 0.95, "guest's Bader volume, Å³": 13.5, "guest's moment, μB": 0.0, "relaxation volume, Å³": -2.3, "those distances in the perfect crystal, Å": {"N": [2.23, 2.23, 2.23, 2.23, 2.23, 2.23], "Ta": [2.88, 2.88]}, "guest's distance from the site, Å": 0.0, "largest move of a host atom, Å": 0.02, "strain energy of the fixed cell, eV": 0.0, "atoms around the guest (x y z from it, Å)": "N 0.00 1.69 1.42; N 0.00 1.69 -1.42; N 1.46 -0.84 1.42; N 1.46 -0.84 -1.42; N -1.46 -0.84 1.42; N -1.46 -0.84 -1.42; Ta 0.00 0.00 2.88; Ta 0.00 0.00 -2.88; Ta 1.46 2.54 0.00; Ta 2.93 -0.01 0.00; Ta -1.46 2.54 0.00; Ta -2.93 -0.01 0.00; Ta 1.47 -2.53 0.00; Ta -1.47 -2.53 0.00"}}, "added, as an interstitial": {"solution energy, eV": {"r²SCAN": 13.96, "PBEsol": 13.77, "RPBE": 13.07, "optB86b-vdW": 13.54}, "agreement": "r²SCAN, PBEsol, RPBE and optB86b-vdW put it from 13.07 to 13.96 eV, a spread of 6% of r²SCAN's value.", "in r²SCAN": {"form": "The guest lies off the sites, 1.38 Å from the nearest.", "guest's nearest atoms' distances, Å": {"N": [1.84, 2.07, 2.09], "Ta": [2.36, 2.36, 2.38, 2.38]}, "guest's Bader charge, e": -0.24, "guest's Bader volume, Å³": 13.3, "guest's moment, μB": 0.0, "relaxation volume, Å³": 26.1, "atoms around the guest (x y z from it, Å)": "N 1.75 0.57 0.00; N -1.97 0.63 0.00; N -0.39 -2.05 0.00; Ta -0.40 1.68 -1.60; Ta -0.40 1.68 1.60; Ta 1.33 -1.19 -1.58; Ta 1.33 -1.19 1.58; Ta -1.83 -1.09 -1.48; Ta -1.83 -1.09 1.49; N -0.30 3.24 0.00; N 1.23 0.66 -2.93; N 1.23 0.66 2.93; N 2.71 -1.95 0.00; Ta 2.73 1.50 -1.48; Ta 2.73 1.50 1.48; N -1.77 0.66 -2.92; N -1.77 0.66 2.92; N -0.26 -1.92 -2.91; N -0.26 -1.92 2.91", "strain energy of the fixed cell, eV": 0.55}}}, "compared": {"Ta-rich": {"lowest of these sites": {"r²SCAN": "Ta site", "PBEsol": "Ta site", "RPBE": "Ta site", "optB86b-vdW": "Ta site"}, "each route's highest saddle over the guest on its lowest site, eV": {"as an interstitial": {"r²SCAN": 11.78, "PBEsol": 11.92, "RPBE": 10.95, "optB86b-vdW": 11.53}}}, "N-rich": {"lowest of these sites": {"r²SCAN": "Ta site", "PBEsol": "Ta site", "RPBE": "Ta site", "optB86b-vdW": "Ta site"}, "each route's highest saddle over the guest on its lowest site, eV": {"as an interstitial": {"r²SCAN": 14.44, "PBEsol": 14.59, "RPBE": 12.84, "optB86b-vdW": 14.19}}}}, "run_times": ["r²SCAN relaxation of the perfect supercell, in our DFT code (128 atoms): 56 s on 16 vCPUs (AMD EPYC).", "r²SCAN single points at the full cutoff, on the fine mesh with a search for lower electronic states, and on the coarse mesh, in our DFT code (128 atoms): 532 s on 16 vCPUs (AMD EPYC).", "single points in PBEsol, RPBE, optB86b-vdW, in our DFT code (128 atoms): 117 s on 8 vCPUs (AMD EPYC).", "relaxations of a reference crystal or molecule in each functional, in our DFT code, 8 runs (1 to 2 atoms): 5 to 23 s each on 8 vCPUs (AMD EPYC).", "a search for single sites' forms with the learned potential PET-OMat-S 1.0, which only proposes structures (128 atoms): 89 s on 4 vCPUs (AMD EPYC).", "r²SCAN relaxations of one site, in our DFT code (128 atoms): 257 s on 8 vCPUs (AMD EPYC 9755).", "r²SCAN single points at the full cutoff, on the fine mesh with a search for lower electronic states, and on the coarse mesh, in our DFT code, 5 runs (128 to 129 atoms): 27 to 45 s each on one H100.", "single points in PBEsol, RPBE, optB86b-vdW, in our DFT code, 2 runs (128 to 129 atoms): 11 to 44 s each on one H100.", "a search for forms and paths with the learned potential PET-OMat-S 1.0, which only proposes structures (129 atoms): 1,931 s on 8 vCPUs (AMD EPYC).", "a stretch of the search for the lowest path, which is many r²SCAN relaxations and elastic bands, in our DFT code (129 atoms): 692 s on one H100."]}